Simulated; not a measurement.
{"series": "The size of C on a site of O in crystals with a gap, at the charge +3", "what_changes": "the host", "about": "These values are gathered from the members' own records, and the series may have further members that aren't given here. A pair of members is compared in the methods that have both. The methods disagree on it if two put it in opposite orders, each by more than any stated margin, and it's otherwise too close to tell if one is within that margin. Signs are counted likewise. A percentage is null where the mean size is within the margin. Agreement between methods doesn't show that they're right.", "quantities": [{"quantity": "the relaxation volume with the Fermi level tied to the conduction band's edge, in Å³", "methods_and_checks": ["Plane-wave PAW DFT, from supercells' stresses, with each method on its own lattice. Against measurements, and as a share of their mean size, HSE06 missed the volumes of 12 dopants in Si, Ge, GaAs and diamond by 20% on average, the pressure shifts of 16 levels in Si, Ge, GaAs and InP by 19%, and the traceless dipoles of 6 defects in Si and diamond by 26%, with every clear sign right. Most of those levels' shifts are largely the band's own. No other host was checked, and so no oxide or nitride."], "members": [{"member": "monoclinic HfO2", "HSE06": 0.1, "DD-r²SCAN": 0.8, "r²SCAN": 0.6}, {"member": "monoclinic ZrO2", "HSE06": -1.7, "DD-r²SCAN": -3.0, "r²SCAN": -2.8}, {"member": "polar Hf0.5Zr0.5O2 with its cations ordered", "HSE06": 13.0, "DD-r²SCAN": 13.4, "r²SCAN": 13.6}], "agreement": {"margin": 0.7, "all methods": {"on_each_member's_sign": {"agree": 2, "disagree": 0, "too_close_to_tell": 1}, "on_each_pair's_order": {"agree": 3, "disagree": 0}}, "DD-r²SCAN against HSE06": {"on_each_member's_sign": {"agree": 2, "disagree": 0, "too_close_to_tell": 1}, "on_each_pair's_order": {"agree": 3, "disagree": 0}, "mean_difference": -0.0667, "mean_absolute_difference_as_percent_of_the_mean_size": 16.2, "mean_absolute_difference_in_changes_between_members_as_percent_of_their_mean_size": 13.6}, "r²SCAN against HSE06": {"on_each_member's_sign": {"agree": 2, "disagree": 0, "too_close_to_tell": 1}, "on_each_pair's_order": {"agree": 3, "disagree": 0}, "mean_difference": 0.0, "mean_absolute_difference_as_percent_of_the_mean_size": 14.9, "mean_absolute_difference_in_changes_between_members_as_percent_of_their_mean_size": 11.6}}}]}